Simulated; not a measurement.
{"series": "Single impacts of Ar on graphite(0001), along the normal, aimed at a point 0.1 Å from the highest C atom", "what_changes": "the impact's energy", "about": "These values are gathered from the members' own records, and the series may have further members that aren't given here. A pair of members is compared in the methods that have both. The methods disagree on it if two put it in opposite orders, each by more than any stated margin, and it's otherwise too close to tell if one is within that margin. Signs are counted likewise. A percentage is null where the mean size is within the margin. Agreement between methods doesn't show that they're right.", "quantities": [{"quantity": "the share of its energy that the projectile takes away, in %"}, {"quantity": "the projectile's greatest depth beneath the host's highest atom, in Å", "methods_and_checks": ["Each value is from one trajectory of a neutral atom into a slab at rest, by Born–Oppenheimer dynamics in VASP in the functional that is named. In r²SCAN this method passed our check against measured scattering and trapping of noble gases on graphite, which doesn't test damage or sputtering."]}, {"quantity": "the greatest kinetic energy of any of the slab's atoms, in eV", "methods_and_checks": ["Each value is from one trajectory of a neutral atom into a slab at rest, by Born–Oppenheimer dynamics in VASP in the functional that is named. In r²SCAN this method passed our check against measured scattering and trapping of noble gases on graphite, which doesn't test damage or sputtering."]}, {"quantity": "the potential energy at the step with the greatest force on the projectile, in eV", "methods_and_checks": ["Single points in VASP on structures from one r²SCAN trajectory for each member, counted from the slab at rest and the projectile far away. All the methods share those structures, and what an impact leaves is partly chance, so their agreement doesn't make a jump between members a trend. No such energy has been checked against a measurement."], "agreement": {"margin": 0.2, "all methods": {"on_each_pair's_order": {"agree": 21, "disagree": 0}}, "r²SCAN+rVV10 against r²SCAN": {"on_each_pair's_order": {"agree": 21, "disagree": 0}, "mean_difference": -0.194, "mean_absolute_difference_as_percent_of_the_mean_size": 0.8}, "PBEsol against r²SCAN": {"on_each_pair's_order": {"agree": 21, "disagree": 0}, "mean_difference": -1.23, "mean_absolute_difference_as_percent_of_the_mean_size": 5.4}, "RPBE against r²SCAN": {"on_each_pair's_order": {"agree": 21, "disagree": 0}, "mean_difference": 0.34, "mean_absolute_difference_as_percent_of_the_mean_size": 1.5}}}]}